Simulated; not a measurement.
{"title": "Ordered monolayers of R–PO(OH)₂ (R = 11-hydroxyundecyl) on bare Co(0001)", "method": "Plane-wave PAW DFT in VASP 6.6.1, at 0 K with no vibrations. rev-vdW-DF2 relaxed the structures, and r²SCAN+rVV10, optB88-vdW and BEEF-vdW are single points on those. The three vdW-DFs use VASP's recommended PAW datasets at 500 eV, and r²SCAN+rVV10 harder ones at 600 eV. The single points have real-space projectors, a dipole correction and on a metal a finer mesh of k-points than the relaxations. Smearing is Gaussian, of 0.15 eV on a metal and otherwise 0.03, and energies are extrapolated to none. At each density, rigid molecules with extended chains were packed from random starts, the learned potential PET-MAD-S with D3 relaxed and varied the best of those, and DFT relaxed the lowest few. The free molecule is the lowest of up to four conformers, with its chain extended. A second search on the potential began from the lowest arrangements of the heads and their protons that it had found with ethyl tails. The face is a ferromagnet, with collinear spins.", "known_errors": "This kind of calculation missed our marks against measured monolayers, each of which was compared at its measured density, or else at the one with the lowest energy per molecule. For 33 layers the change of work function was off by 0.5 to 0.6 eV (69 to 87%, by the functional), mostly too negative, which is about as poor as guessing one value. Only 8 of those were measured from a clean face, and there rev-vdW-DF2 was off by 0.4 eV (56%). The tilts of 22 were off by 23° (109%), mostly too large. The thicknesses of 13 were off by 18%, and the densities of 18 by 19%, both mostly too small. The energies are unchecked. A second, harder search of 55 random layers found a packing over 0.1 eV lower for 3 of them, by up to 0.3 eV (16%). It moved their changes of work function, which depend strongly on the packing, by about 0.14 eV (12%) on average, and by up to 1.6 eV. Finer k-points moved 16 layers' energies by at most 0.02 eV (0.3% on average). The layer is a perfect crystal with at most three molecules in its cell, on a flat face. So small a cell can space the heads unevenly, which overstates a layer's crowding. A real layer has disordered chains, domains and pinholes, and may rebuild the face, as thiolates do on Cu, Ag and Au by binding adatoms. The search started from the stated form of the head, with acidic protons free to move, so another form may be lower. No barrier to forming the layer, or to its falling apart, was calculated. The energies leave out the entropy that a gas loses on binding, and any solvent, so they don't by themselves say which density forms. ", "face": {"name": "bare Co(0001)", "made": "The slab was cut from the bulk crystal, with 4 atomic layers. The lowest 2 are held at the bulk's places. It keeps the lattice constants of r²SCAN+rVV10, and was relaxed again in each layer's own cell."}, "molecule": {"formula": "C₁₁H₂₅O₄P", "smiles": "OP(=O)(O)CCCCCCCCCCCO", "R": "11-hydroxyundecyl"}, "equation": "R–PO(OH)₂ → RPO₃H* + ½ H₂", "notation": "* marks what is on the face, and a negative energy is downhill from the clean face and the gas. A tilt is from the face's normal, and the thickness runs from the clean face's highest atom to each molecule's highest, both other than H, and is averaged over the cell's molecules. The change of work function is that of the vacuum level over the face, against that under the slab. The change of moment is the whole cell's spin less the clean slab's, and is uncertain by about 0.2 μB, a third of a thiolate's.", "layers": [{"molecules_per_nm²": 4.76, "area_per_molecule_Å²": 21.0, "molecules_in_the_cell": 1, "k_points": "8×10, and 6×7 in r²SCAN+rVV10", "energy_of_the_equation_per_molecule_eV": {"rev-vdW-DF2": -2.66, "r²SCAN+rVV10": -2.79, "optB88-vdW": -3.13, "BEEF-vdW": -2.03}, "energy_per_area_in_rev-vdW-DF2_eV_per_nm²": -12.6, "change_of_work_function_eV": {"rev-vdW-DF2": -1.28, "r²SCAN+rVV10": -1.33, "optB88-vdW": -1.22, "BEEF-vdW": -1.08}, "change_of_moment_per_molecule_μB": {"rev-vdW-DF2": 0.0, "r²SCAN+rVV10": 0.3, "optB88-vdW": 0.0, "BEEF-vdW": 0.0}, "work_function_of_the_clean_slab_eV": {"rev-vdW-DF2": 5.23, "r²SCAN+rVV10": 5.12, "optB88-vdW": 5.24, "BEEF-vdW": 5.14}, "tilt_of_each_tail_degrees": [22], "thickness_Å": 17.0, "gauche_bonds_within_the_cell's_tails": 0, "each_molecule's_bonds_to_the_face_Å": ["O–Co 2.05, O–Co 2.10, O–Co 2.27"], "packings_relaxed_with_the_potential": 239, "DFT's_other_packings_above_it_eV_per_molecule": [0.11, 0.11, 0.12]}, {"molecules_per_nm²": 3.81, "area_per_molecule_Å²": 26.3, "molecules_in_the_cell": 1, "k_points": "7×10, and 5×7 in r²SCAN+rVV10", "energy_of_the_equation_per_molecule_eV": {"rev-vdW-DF2": -2.57, "r²SCAN+rVV10": -2.82, "optB88-vdW": -3.09, "BEEF-vdW": -1.73}, "energy_per_area_in_rev-vdW-DF2_eV_per_nm²": -9.8, "change_of_work_function_eV": {"rev-vdW-DF2": -1.71, "r²SCAN+rVV10": -1.79, "optB88-vdW": -1.66, "BEEF-vdW": -1.53}, "change_of_moment_per_molecule_μB": {"rev-vdW-DF2": 0.1, "r²SCAN+rVV10": 0.4, "optB88-vdW": 0.1, "BEEF-vdW": 0.1}, "work_function_of_the_clean_slab_eV": {"rev-vdW-DF2": 5.22, "r²SCAN+rVV10": 5.12, "optB88-vdW": 5.23, "BEEF-vdW": 5.14}, "tilt_of_each_tail_degrees": [51], "thickness_Å": 12.5, "gauche_bonds_within_the_cell's_tails": 0, "each_molecule's_bonds_to_the_face_Å": ["O–Co 2.06, O–Co 2.10, O–Co 2.22"], "packings_relaxed_with_the_potential": 239, "DFT's_other_packings_above_it_eV_per_molecule": [0.01, 0.05]}, {"molecules_per_nm²": 3.17, "area_per_molecule_Å²": 31.5, "molecules_in_the_cell": 1, "k_points": "6×10, and 4×7 in r²SCAN+rVV10", "energy_of_the_equation_per_molecule_eV": {"rev-vdW-DF2": -2.58, "r²SCAN+rVV10": -2.72, "optB88-vdW": -3.07, "BEEF-vdW": -1.92}, "energy_per_area_in_rev-vdW-DF2_eV_per_nm²": -8.2, "change_of_work_function_eV": {"rev-vdW-DF2": -0.56, "r²SCAN+rVV10": -0.62, "optB88-vdW": -0.51, "BEEF-vdW": -0.42}, "change_of_moment_per_molecule_μB": {"rev-vdW-DF2": 0.1, "r²SCAN+rVV10": 0.4, "optB88-vdW": 0.1, "BEEF-vdW": 0.2}, "work_function_of_the_clean_slab_eV": {"rev-vdW-DF2": 5.22, "r²SCAN+rVV10": 5.11, "optB88-vdW": 5.24, "BEEF-vdW": 5.13}, "tilt_of_each_tail_degrees": [57], "thickness_Å": 11.2, "gauche_bonds_within_the_cell's_tails": 0, "each_molecule's_bonds_to_the_face_Å": ["O–Co 1.99, O–Co 2.01"], "packings_relaxed_with_the_potential": 236, "DFT's_other_packings_above_it_eV_per_molecule": [0.02, 0.13]}], "between_the_densities": {"molecules_per_nm²_with_the_lowest_energy_per_molecule": {"rev-vdW-DF2": 4.76, "r²SCAN+rVV10": 3.81, "optB88-vdW": 4.76, "BEEF-vdW": 4.76}, "one_density_is_within_0.05_eV_of_the_lowest_in_every_method": true, "energy_of_each_added_molecule_eV": {"from 3.17 to 3.81 per nm²": {"rev-vdW-DF2": -2.6, "r²SCAN+rVV10": -3.3, "optB88-vdW": -3.2, "BEEF-vdW": -0.8}, "from 3.81 to 4.76 per nm²": {"rev-vdW-DF2": -3.0, "r²SCAN+rVV10": -2.7, "optB88-vdW": -3.3, "BEEF-vdW": -3.2}}, "note": "An added molecule's energy is a small difference between two layers, which magnifies their errors several times."}, "structure_of_one_layer": {"molecules_per_nm²": 4.76, "cell_Å": [[-4.927, 0.0, 0.0], [0.0, -4.267, 0.0], [0.0, 0.0, 42.0]], "atoms_Å": ["Co -3.69 -0.71 1.00 held", "Co -2.46 -1.42 3.00 held", "Co -3.70 -0.70 5.04", "Co -2.47 -1.41 6.93", "Co -1.23 -0.71 1.00 held", "Co 0.00 -1.42 3.00 held", "Co -1.23 -0.70 5.02", "Co -0.02 -1.42 6.96", "Co -2.46 -2.84 1.00 held", "Co -1.23 -3.56 3.00 held", "Co -2.48 -2.85 5.03", "Co -1.25 -3.53 6.96", "Co 0.00 -2.84 1.00 held", "Co -3.69 -3.56 3.00 held", "Co 0.01 -2.85 5.05", "Co -3.69 -3.59 7.04", "O -0.88 -2.11 8.68", "P 0.08 -2.70 9.76", "O 0.93 -1.58 10.45", "O 1.03 -3.74 9.13", "C -0.95 -3.40 11.06", "C -0.25 -3.62 12.41", "C -1.19 -4.23 13.45", "C -0.49 -4.53 14.77", "C -1.40 -5.12 15.84", "C -0.66 -5.44 17.13", "C -1.54 -6.04 18.22", "C -0.77 -6.39 19.49", "C -1.63 -7.00 20.59", "C -0.83 -7.39 21.83", "C -1.69 -8.04 22.91", "O -0.91 -8.61 23.98", "H 1.07 -4.99 9.86", "H -1.38 -4.34 10.66", "H -1.80 -2.70 11.17", "H 0.14 -2.66 12.78", "H 0.62 -4.29 12.27", "H -2.04 -3.53 13.62", "H -1.64 -5.16 13.04", "H -0.02 -3.60 15.15", "H 0.35 -5.23 14.58", "H -2.23 -4.41 16.05", "H -1.88 -6.04 15.45", "H 0.17 -6.15 16.91", "H -0.17 -4.53 17.51", "H -2.36 -5.33 18.47", "H -2.04 -6.95 17.84", "H 0.05 -7.09 19.24", "H -0.27 -5.48 19.88", "H -2.44 -6.29 20.87", "H -2.15 -7.90 20.19", "H -0.32 -6.50 22.26", "H -0.03 -8.11 21.55", "H -2.26 -8.88 22.49", "H -2.42 -7.31 23.31", "H -0.50 -7.88 24.48"]}, "run_times": ["rev-vdW-DF2 relaxation of a molecule in VASP, with the learned potential PET-MAD-S choosing the steps, 4 runs (41 atoms): 391 to 635 s each on 32 vCPUs (AMD EPYC).", "single points of a molecule in VASP, in rev-vdW-DF2, optB88-vdW, BEEF-vdW (41 atoms): 490 s on 32 vCPUs (AMD EPYC).", "single points of a molecule in VASP, in r²SCAN+rVV10 (41 atoms): 431 s on 32 vCPUs (AMD EPYC).", "rev-vdW-DF2 relaxation of a molecule in VASP, with the learned potential PET-MAD-S choosing the steps (2 atoms): 160 s on 8 vCPUs (AMD EPYC).", "single points of a molecule in VASP, in rev-vdW-DF2, optB88-vdW, BEEF-vdW (2 atoms): 206 s on 8 vCPUs (AMD EPYC).", "single points of a molecule in VASP, in r²SCAN+rVV10 (2 atoms): 183 s on 8 vCPUs (AMD EPYC).", "search over packings with the learned potential PET-MAD-S and D3, 18 runs (28 to 64 atoms): 163 to 679 s each on 16 vCPUs (AMD EPYC, Intel Xeon).", "rev-vdW-DF2 relaxation in VASP, with the learned potential PET-MAD-S choosing the steps, 10 runs (56 to 64 atoms): 2,351 to 9,241 s each on 32 vCPUs (AMD EPYC, Intel Xeon).", "rev-vdW-DF2 relaxation in VASP, with the learned potential PET-MAD-S choosing the steps, 8 runs (16 to 24 atoms): 1,164 to 5,184 s each on 16 vCPUs (AMD EPYC).", "single points in VASP, in rev-vdW-DF2, optB88-vdW, BEEF-vdW, with spin, 10 runs (16 to 64 atoms): 2,452 to 6,715 s each on 32 vCPUs (AMD EPYC).", "single points in VASP, in r²SCAN+rVV10, with spin, 6 runs (16 to 64 atoms): 4,333 to 11,308 s each on 32 vCPUs (AMD EPYC, Intel Xeon)."]}